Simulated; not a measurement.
{"reaction": "MoO2F2 + CH3OH → Mo(OHCH2O)(OH)F2", "what": "[3+2] addition in the gas: the H–CH2OH bond of CH3OH splits between two oxo ligands, which reduces the Mo.", "about": "One reaction of two uncharged molecules in the gas. The first is a precursor for atomic layer or chemical vapour deposition, a fragment of one or the product of its earlier exchanges, and the other a co-reactant, etchant, by-product or radical that it may meet. Such reactions run where doses overlap, and are only analogues of those on a surface. The reaction was listed by rule, so the same pair may react faster in another way, and its molecules may never have been made. Each is taken as a monomer, though some, such as BH3 and many of Al's, dimerise. Formulas show which atoms are joined, and no multiple bonds.", "method": {"program": "PySCF 2.15.1, in Gaussian basis sets with density fitting. Elements beyond Kr have scalar-relativistic core potentials, and lighter ones no relativity.", "search": "The learned potential OrbMol-v2 searched each molecule's shapes, conformers and spins. It sought the path from random guesses with the bonds half made, and by drawing the free molecules together, and followed each saddle down on both sides. Isomers of one complex are taken to interconvert freely.", "structures": "The lowest few forms of each molecule and the lowest path's saddles were relaxed in ωB97X-D3(BJ), in def2-TZVP with def2-SVP on C and H. So were that path's intermediates, and the reactants' complex and the deepest one where the potential binds them by over 34 kJ/mol, in one whole spin. That functional also gave the harmonic vibrations (by finite differences), the dipoles, the Mayer bond orders and the Hirshfeld charges, whose free atoms are spherical, spin-restricted Hartree–Fock ones.", "energies": "Single points on those structures in def2-TZVPD, with no counterpoise correction. ωB97M-V is the main method, and each molecule has the spin that is lowest in it. Open shells are unrestricted, and so is a singlet saddle, pair's complex or molecule with a partly filled d shell, where ωB97X-D3(BJ) finds that lower. Those states were tested for stability only in that functional, from which the others start. The d⁰ molecules of Cr, Ru and Os were tested too, unless a doubt says otherwise, but are taken as open shells only where all four functionals prefer that by 8 kJ/mol or more, since exact exchange favours it. Other singlet molecules are restricted and untested. r²SCAN has no exact exchange, and usually puts barriers too low. Spin–orbit coupling is left out, but for the levels of free O, OH and halogen atoms, which are from separate first-order PBE0 runs in our DFT code.", "CCSD(T)": "On restricted Hartree–Fock orbitals with a frozen core, in def2-TZVPP, plus MP2's change on going to def2-QZVPP. It isn't extrapolated to a complete basis. Transition metals' outer s and p shells, and the d shells of Ga to Br and In to I, are correlated in these valence bases with no counterpoise correction, which overbinds their saddles and complexes (by up to 26 kJ/mol, or 39%, in a few tests in MP2).", "thermal_terms": "Ideal gases at 1 bar, of rigid rotors with unscaled harmonic vibrations, each in one conformer. The entropy of modes under about 100 cm⁻¹ is damped by Grimme's formula. All the methods share these terms."}, "known_errors": ["Against measurements on small molecules, ωB97M-V missed three of our five marks. Its reaction enthalpies are off by 7 kJ/mol on average (8%) in 27 cases with no transition metal, which passed, and by 20 (24%) in 14 with one, which missed. Its 16 rates of abstraction are off threefold on average, which passed. Its 12 other rates are off twentyfold, and their changes between like cases by 106%, which missed. The worst are its only two of transition metals: Ti(NMe2)4 with NH3 is ten million times too slow, for no known reason, and Fe(CO)4 with H2, which changes spin, 20,000 times too fast. Its 20 activation energies are off by 7 kJ/mol (42%), which missed. In that order CCSD(T), which lacks that Ti case, is off by 6%, 16%, elevenfold, eightfold and 21%. Four more cases have no calculated rate. Nearly all the rates are of silanes and germanes, and none is of Mo, W, Ru, Rh or Ir, nor of an exchange between centres, a silylation, an addition to an oxo or a transfer of O.", "In 47 random cases with a rate, most of them small, a separate search from other random starts gave one over ten times higher in 1 (2%), by 300,000 times, and over ten times lower in 2.", "DFT refines only the potential's lowest saddle for a stage, unless that fails. "], "molecules": {"MoO2F2": {"spin": "singlet", "charges_e": ["Mo +1.10"], "dipole_D": 0.82, "symmetry_number": 2}, "CH3OH": {"spin": "singlet", "reacting_bonds": ["H–C 1.10 Å, order 0.99"], "dipole_D": 1.78, "symmetry_number": 1}, "Mo(OHCH2O)(OH)F2": {"spin": "triplet", "other_spins_over_it_kJ_mol": {"singlet, as one determinant that mixes spins (⟨S²⟩ is 0.93 in ωB97M-V), so the pure spin's gap can be twice this": {"ωB97M-V": 34.3, "PW6B95-D3(BJ)": 32.6, "PBE0-D3(BJ)": 36.1, "r²SCAN-D4": 42.9}}, "reacting_bonds": ["H–O 0.97 Å, order 0.94", "C–O 1.39 Å, order 0.97"], "charges_e": ["Mo +0.83", "C +0.08"], "dipole_D": 5.25, "symmetry_number": 1}}, "the_parted_bond_in_the_product": "H–C 4.30 Å, order 0.00", "reaction_enthalpy_at_298_K_kJ_mol": {"ωB97M-V": 25.5, "PW6B95-D3(BJ)": 47.0, "PBE0-D3(BJ)": 45.0, "r²SCAN-D4": 90.9, "CCSD(T)": 77.4, "range": "65.4 kJ/mol, 114% of their mean size", "signs": "agree"}, "of_which_zero_point_kJ_mol": 7.6, "reaction_entropy_at_298_K_J_mol_K": -147.2, "ωB97M-V_reaction_free_energy_at_1_bar_kJ_mol": {"100 °C": 80.7, "200 °C": 95.6, "300 °C": 110.2, "400 °C": 124.6}, "paths": [{"whole_spin": "singlet", "tries": 240, "path": "The lowest found, which DFT didn't confirm whole, so it has no rate. A lower one may exist.", "stages": [{"no_saddle_in_DFT": "The potential has one between the reactants' complex and the product. DFT converged one from it, but its descents didn't reach those minima.", "electronic_energy_of_the_potentials_saddle_over_the_free_reactants_kJ_mol": {"ωB97M-V": 275.9, "PW6B95-D3(BJ)": 264.4, "PBE0-D3(BJ)": 258.4, "r²SCAN-D4": 256.7, "range": "19.2 kJ/mol, 7% of their mean size", "signs": "agree"}}], "lowest_complexes_found": [{"what": "the reactants' complex", "enthalpy_over_the_free_reactants_at_298_K_kJ_mol": {"ωB97M-V": -60.5, "PW6B95-D3(BJ)": -56.2, "PBE0-D3(BJ)": -55.2, "r²SCAN-D4": -61.9, "range": "6.7 kJ/mol, 11% of their mean size", "signs": "agree"}, "entropy_at_298_K_J_mol_K": -154.5, "parting": ["H–C 1.10 Å, order 0.97"], "forming": ["H–O 2.77 Å, order 0.00", "C–O 3.05 Å, order 0.00"], "other_bonds_between_the_two": ["Mo–O 2.26 Å, order 0.31"], "charge_on_the_first_reactants_atoms_e": -0.23}]}, {"whole_spin": "triplet", "tries": 288, "path": "None was found, which doesn't show that the reaction is slow."}], "run_times": ["search over shapes, conformers and spins, with the learned potential OrbMol-v2, 3 runs (5 to 11 atoms): 12 to 75 s each on 4 vCPUs (AMD EPYC).", "ωB97X-D3(BJ) relaxations and vibrations, and single points in four functionals, in PySCF (5 atoms): 117 s on 8 vCPUs (AMD EPYC).", "ωB97X-D3(BJ) relaxations and vibrations, and single points in four functionals, in PySCF (6 atoms): 31 s on 4 vCPUs (AMD EPYC).", "ωB97X-D3(BJ) relaxations and vibrations, and single points in four functionals, in PySCF (11 atoms): 2,957 s on 16 vCPUs (AMD EPYC).", "search for a reaction's path, with the learned potential OrbMol-v2, 4 runs (11 atoms): 251 to 571 s each on 16 vCPUs (AMD EPYC).", "ωB97X-D3(BJ) saddle search and vibrations, and single points in four functionals, in PySCF (11 atoms): 7,032 s on 8 vCPUs (Intel Xeon).", "ωB97X-D3(BJ) relaxation of a complex, its vibrations, and single points in four functionals, in PySCF (11 atoms): 605 s on 8 vCPUs (Intel Xeon).", "CCSD(T) in a triple-zeta basis, and MP2 in that and a quadruple-zeta one, in PySCF (5 atoms): 209 s on 8 vCPUs (AMD EPYC).", "CCSD(T) in a triple-zeta basis, and MP2 in that and a quadruple-zeta one, in PySCF (6 atoms): 21 s on 4 vCPUs (AMD EPYC).", "CCSD(T) in a triple-zeta basis, and MP2 in that and a quadruple-zeta one, in PySCF (11 atoms): 10,218 s on 32 vCPUs (Intel Xeon)."]}